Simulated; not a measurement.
{"formula": "TlIn(CO3)2", "space_group": "C2/c", "property": "elastic stiffness", "method": {"name": "r²SCAN, from the stresses under strains of about 1% with the atoms relaxed, at 0 K", "program": "dft", "known_error": "In our tests of r²SCAN on semiconductors and insulators without moments, the bulk modulus was typically 6% from the measured one (167 crystals), and the shear modulus 4%, mostly too high (57)."}, "notes": ["The constants are the independent ones, in Voigt's notation, with x along a and y in the plane of a and b.", "The first three moduli are a polycrystal's, as Hill's means of Reuss's and Voigt's bounds, and they give the sound speeds and the Debye temperature. The hydrostatic bulk modulus is a single crystal's, in the limit of zero pressure. The minimum conductivity is Cahill's estimate of what vibrations alone would carry in the same solid fully disordered, at high temperature, and isn't the crystal's.", "An elastically stable crystal can still have unstable vibrations.", "The values leave out spin–orbit coupling.", "The remaining notes are on the crystal's structure and ground state.", "The gap in r²SCAN is typically 20 to 30% too narrow, by our tests."], "caution": "Some of these results are doubtful; see the notes after them.", "structure": {"cell": {"a": 8.635, "b": 9.589, "c": 6.856, "beta": 109.82}, "sites": [["Tl", "4e", 0, 0.1001, 0.25], ["In", "4e", 0, 0.6531, 0.25], ["C", "8f", 0.211, 0.3873, 0.2211], ["O", "8f", 0.0887, 0.332, 0.079], ["O", "8f", 0.1525, 0.1777, 0.6985], ["O", "8f", 0.1998, 0.491, 0.7945]], "relaxed_in": "r²SCAN", "starting_structure": "a guess, made by putting other elements into another crystal's structure, and relaxing or resizing it with learned potentials"}, "values": {"bulk_modulus_GPa": 56.6, "shear_modulus_GPa": 17.7, "young_modulus_GPa": 48.2, "poisson_ratio": 0.36, "elastically_stable": true, "elastic_constants_GPa": {"C11": 103, "C12": 79.7, "C13": 29.3, "C22": 142, "C23": 22.1, "C33": 69.4, "C44": 4.2, "C55": 8.0, "C66": 61.8, "C15": 8.5, "C25": -5.6, "C35": 6.2, "C46": 6.3}, "density_g_per_cm3": 5.46, "hydrostatic_bulk_modulus_GPa": 49.0, "bulk_modulus_bounds_GPa": [49.0, 64.1], "shear_modulus_bounds_GPa": [8.4, 27.0], "universal_anisotropy_index": 11, "bulk_over_shear_modulus": 3.19, "young_moduli_along_x_y_z_GPa": [40.3, 59.9, 58.6], "linear_compressibilities_along_x_y_z_per_TPa": [7.34, 0.24, 12.8], "longitudinal_sound_speed_km_per_s": 3.83, "transverse_sound_speed_km_per_s": 1.8, "mean_sound_speed_km_per_s": 2.03, "debye_temperature_K": 255, "minimum_lattice_thermal_conductivity_W_per_m_K": 0.74}, "ground_state": {"method": "r²SCAN", "program": "dft", "energy_above_hull_meV_per_atom": 0, "magnetic_order": "none"}, "notes_on_the_results": {"notes": ["The crystal is so anisotropic that its polycrystal's shear modulus, and what follows from that, is only a rough guide."]}, "run_times": {"this_property": ["r²SCAN relaxation in a fixed cell for the elastic constants, 9 runs (20 atoms, 84 k-points): from 9 s (1 step) to 53 s (6 steps) on 16 vCPUs (Intel Xeon), summing to 3.9 min."]}}